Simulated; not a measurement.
{"formula": "Sr3Si5", "space_group": "P-62m", "property": "Bader charges", "method": {"name": "r²SCAN, with Bader's analysis of the density", "program": "our DFT code", "known_error": "In our tests on over 100 crystals, our DFT code's and VASP's mean charges of an element differed by 0.01 e in the median, and by about 0.3 e at most, in perchlorates, where our DFT code's match a calculation with all the electrons."}, "notes": ["A Bader charge is not an oxidation state: in a salt it's usually smaller, and in an alloy it also counts how the atoms share the space.", "Our own script averages the atoms' charges, and gives any maximum of the density on a bond between two like atoms of a non-metal or metalloid to those atoms.", "Electrons between the atoms, as in an electride, count as an atom's unless the density has a maximum there."], "caution": "The crystal's structure or ground state is in some doubt; see the notes after the results.", "values": {"mean_charges_e": {"Sr": 1.36, "Si": -0.82}, "mean_basin_volumes_Å3": {"Sr": 20.2, "Si": 28.6}}, "structure": {"cell": {"a": 7.193, "c": 4.545}, "sites": [["Sr", "3f", 0.3282, 0, 0], ["Si", "2d", "1/3", "2/3", 0.5], ["Si", "3g", 0.6595, 0, 0.5]], "relaxed_in": "r²SCAN", "starting_structure": "a guess, made by putting other elements into another crystal's structure, and relaxing or resizing it with learned potentials"}, "ground_state": {"method": "r²SCAN", "program": "our DFT code", "energy_above_hull_meV_per_atom": 12, "magnetic_order": "none"}, "notes_on_the_results": {"notes": ["The remaining notes are on the crystal's structure and ground state.", "Learned potentials relaxed some other structures of this formula and put them higher, and DFT didn't calculate them, so one may still be lower."]}, "run_times": {"this_property": ["Our DFT code, r²SCAN single point with Bader charges (8 atoms, 539 k-points): 16 s on 4 vCPUs (AMD EPYC)."]}}